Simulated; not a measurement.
{"film": "amorphous In–Zn oxide (In:Zn = 1:2)", "defect": "one H in an oxygen vacancy", "series": "Single H atoms in oxygen vacancies in amorphous In–Zn oxide (In:Zn = 1:2), from site to site", "method": "Plane-wave PAW DFT in our DFT code, at the one k-point (¼, ¼, ¼) and at the film's own fixed lattice. r²SCAN found the structures, with the middle of a smooth cutoff at 330 eV in the searches and then at 540 eV. HSE06, DD-PBE0 and HISS are single points at those structures, at 510 eV. DD-PBE0 has 1/ε∞ = 0.249 of exact exchange, by the film's calculated ε∞, and HISS is a double range-separated hybrid. An even number of electrons was relaxed without spin, and then tested for a lower magnetic state in r²SCAN, but in the hybrids only at saddles with a narrow gap. \"HSE06, relaxed\" is no single point, but has each structure converged again in HSE06. At each charge DFT relaxed starting structures about the site, and for a full shell that stayed there a learned potential proposed more. The lowest form at the site was taken, which needn't be the lowest in the cell. Where hops were searched, it then settled, step by step, into any lower minimum that it reaches with its electrons kept, either over less than 0.2 eV or, if that minimum is no hop away, by a way no higher than its lowest hop. Values are for the settled form unless they say otherwise. Only forms with the H on metal were searched, and a hydroxyl beside trapped electrons may lie lower. Further electrons count as the defect's if a metal within 4.2 Å of the H has a good share of them, so their trap may be a new bond beside it. Some starts at −1 moved metals or an O by 1 to 3 Å to make room for one, and how fast such a form arises is unknown. The learned potential followed up only the first round of those starts, and only where that gave a new or lower form. A hop moves an O or H by over 1.5 Å to another site, or changes what an H is bonded to. It keeps any trapped electrons at every minimum and saddle on its way, and in r²SCAN has a barrier back of at least 0.15 eV. Its barrier is r²SCAN's highest saddle over the start, with no zero-point energy or correction for images. Where it has several, those within 0.1 eV of that one were tested too, and some lower ones, as where its prefactor is large. Its rate adds the waiting time over any of them that lengthens the wait by a quarter or more in some method. An untested one may still be the slowest. A rate is along that one way, and counts no time in any minimum but the start. A hop's end may fall further. A single hop may be undone, so these aren't the activation energies of diffusion. Climbing-image nudged elastic bands (NEBs) ran towards the likeliest neighbouring minima. A saddle was sought at each hump, and any that converged was relaxed down both sides, until saddles, or NEBs with no hump, joined the two ends, or a few rounds had run. The lowest hops found are given, with each sort of end in turn. Rates are from harmonic transition-state theory with quantum modes and no thermal expansion, times Skodje and Truhlar's tunnelling factor for a parabolic barrier. A prefactor is one saddle's rate divided by exp(−barrier/kT), so it includes the zero-point energy, which the barrier leaves out. Every method's rate has r²SCAN's prefactor, in which any other mode within 15 cm⁻¹ of zero counts as 15. The modes are the whole cell's, at the lower cutoff. Structures and charges are r²SCAN's. In, Ga and Zn count as bonded to O within 2.65, 2.35 and 2.5 Å, and to H within 2.45, 2.2 and 2.25. A bond to O is broken or made if it passes that by 0.15 Å on both sides. Coordinates are in Å from the O, the vacant site, the H or the middle of two H.", "film's_making": "The film is modelled by 7 cubic, periodic and stoichiometric cells of 156 atoms, with no surface and no hydrogen of their own. A learned potential cooled each from a melt, at 10 K/ps from 1,900 to 700 K, at no pressure. 1 more of this film's cells was dropped for beginning to crystallise. r²SCAN relaxed the cells to zero pressure, though a cube keeps a shear stress of about 1 GPa, and aged them: it put a vacancy (neutral, and +2) or a proton at each O, or a hydride beside each metal atom, relaxed, undid that and relaxed again, and kept any form that was over 0.04 eV lower with no O–O or metal–metal bond. A wider search can still find lower ones. A sputtered or ALD film isn't made so, and its structure may differ.", "known_errors": "At 34 sites r²SCAN's search was repeated with twice the effort and another seed. Of their 50 lowest barriers, 37 stayed within 0.05 eV. The rest moved by a median of 24%, and three several-fold, mostly as the defect began in another form. At the full cutoff and with opposite finite differences, 12 hops' r²SCAN prefactors moved by 0.08 of a decade (root mean square; 20%), but the harmonic approximation itself wasn't tested. Converged again in cells eight times as large, in r²SCAN at the lower cutoff, 61 barriers moved by 0.10 eV (root mean square; 12% of their mean), and most where the defect rearranges the film widely. Nine more had saddles whose filled level lay over r²SCAN's conduction edge or within 0.3 eV of it, and at least four of those ionised. Even with their electrons kept at the defect, the nine fell by 25% on average (17% in HSE06 at those structures), and two by over 75%. At the same structures, 31 r²SCAN barriers differed in VASP by 0.05 eV (root mean square; 6%). Against the RPA at the same structures, 36 barriers of defects with H were on average 12% lower in r²SCAN, and 7 to 8% in HSE06 and DD-PBE0, while HISS's scattered by 12%. For 24 of bare vacancies, the root mean square difference was 5% in HSE06 and DD-PBE0, 10% in r²SCAN and 14% in HISS.", "lab_check": "We found no measured barrier or rate that is known to be this defect's, so these values are unchecked. Models of films' anneals and transistors' drift that were built on like calculations have missed their tests against measurements.", "cell": {"atoms": "In24 Zn48 O84", "side_Å": 12.46, "film's_density_g/cm³": 6.17}, "site": "cell 1, site 143 (In2Zn2), an O that was chosen at random, apart from its cell's others", "charges": [{"charge": "+1", "start": {"vacant_O_site_in_the_perfect_film": {"its_metals_(and_how_many_O_each_has)": "Zn at 1.99 Å (4 O), Zn at 1.99 Å (5 O), In at 2.11 Å (5 O), In at 2.23 Å (6 O)", "Bader_charge_e": -1.28, "electron's_potential_energy_over_the_mean_at_O_eV": 0.17}, "hydrogen_is": "H on metal", "hydrogen": [{"nearest_O_Å": 2.774, "its_metals": "Zn at 1.75 Å (3 O), Zn at 2.06 Å (4 O), In at 2.13 Å (5 O)", "Bader_charge_e": -0.48}]}, "search": "36 relaxations at neighbouring places, 24 NEBs and 26 saddles", "ionising": "It can give electrons to the conduction band, as it becomes a hydroxyl. In r²SCAN the lowest such way found has its top 1.34 eV over the start. That is only an upper bound, and has no rate, since the band lies well over its true edge at this k-point.", "hops": [{"hop": "from H on metal to a hydroxyl", "saddles_on_the_way": 1, "H_moves_Å": [2.09], "film's_change": {"furthest_move": "Zn by 0.67 Å", "move_over_0.5_Å": "1 Zn", "bonds_broken": "1 Zn–O"}, "saddle": {"its_unstable_mode_moves_most": "H", "hydrogen": [{"nearest_O_Å": 1.391, "next_O_Å": 2.71, "between_those_O_Å": 2.9, "nearest_O's_metals": "Zn at 1.95 Å (4 O), Zn at 2.11 Å (4 O), Zn at 2.12 Å (5 O), In at 2.46 Å (5 O)", "its_metals": "Zn at 1.97 Å (3 O), Zn at 2.10 Å (4 O)", "Bader_charge_e": 0.0}], "atoms_within_3.5_Å_of_the_moving_H_xyz": "H 0.00 0.00 0.00; O -0.59 0.84 0.94; Zn 0.31 -0.61 -1.84; Zn 1.47 1.27 0.80; In 0.24 -2.44 0.04; Zn -1.68 1.80 -0.35; Zn -1.71 -0.77 1.75; O 0.00 -1.79 2.03; O -1.90 -1.96 0.20; O 1.15 2.90 -0.10; O 1.34 0.70 -2.87; O -1.49 -0.92 -2.76; O -2.97 0.64 -1.23; O 1.44 1.10 2.81; O -0.95 2.53 -2.06; O 3.30 0.78 0.38; O 0.45 -2.63 -2.14; Zn -2.84 -1.36 -1.36", "imaginary_wavenumber_cm⁻¹": 1383}, "end": {"hydrogen_is": "a hydroxyl", "hydrogen": [{"nearest_O_Å": 0.974, "next_O_Å": 2.07, "between_those_O_Å": 2.93, "nearest_O's_metals": "Zn at 1.96 Å (4 O), Zn at 2.13 Å (4 O), In at 2.34 Å (5 O)", "Bader_charge_e": 0.56}], "trapped_electrons": {"of_the_highest_filled_level": "In with 5 O has 10% (and gains 0.45 e), Zn with 3 O has 10% (and gains 0.27 e), In with 5 O has 4% (and gains 0.13 e)", "closest_of_those_metals": "In–Zn at 2.70 Å, against 2.83 in the perfect film"}}, "end_over_the_start_eV": {"r²SCAN": 0.54, "HSE06": 0.58, "DD-PBE0": 0.62, "HISS": 0.9, "HSE06, relaxed": 0.47}, "barrier_eV": {"r²SCAN": 1.29, "HSE06": 1.35, "DD-PBE0": 1.37, "HISS": 1.62, "HSE06, relaxed": 1.35}, "barrier's_range_across_methods": {"eV": 0.33, "percent_of_their_mean": 24}, "zero-point_change_eV": -0.08, "rates": {"100 °C": {"prefactor_THz": 1300.0, "log10_of_the_rate_per_second": {"r²SCAN": -2.3, "HSE06": -3.2, "DD-PBE0": -3.4, "HISS": -6.8, "HSE06, relaxed": -3.1}, "range_in_decades": 4.4, "H's_rate_over_D's": 4.6}, "250 °C": {"prefactor_THz": 340.0, "log10_of_the_rate_per_second": {"r²SCAN": 2.1, "HSE06": 1.5, "DD-PBE0": 1.3, "HISS": -1.1, "HSE06, relaxed": 1.6}, "range_in_decades": 3.2, "H's_rate_over_D's": 2.2}, "400 °C": {"prefactor_THz": 220.0, "log10_of_the_rate_per_second": {"r²SCAN": 4.7, "HSE06": 4.2, "DD-PBE0": 4.1, "HISS": 2.2, "HSE06, relaxed": 4.3}, "range_in_decades": 2.5, "H's_rate_over_D's": 1.8}}, "notes": ["At the end, in r²SCAN, the highest filled level lies over the conduction edge or within 0.3 eV of it, so in a larger cell the band may take its electrons."]}, {"hop": "from H on metal to a hydroxyl", "saddles_on_the_way": 1, "H_moves_Å": [2.95], "film's_change": {"furthest_move": "O by 0.48 Å", "bonds_broken": "1 In–O"}, "saddle": {"its_unstable_mode_moves_most": "H", "hydrogen": [{"nearest_O_Å": 1.458, "its_metals": "In at 1.87 Å (4 O), In at 2.00 Å (5 O)", "Bader_charge_e": -0.1}], "atoms_within_3.5_Å_of_the_moving_H_xyz": "H 0.00 0.00 0.00; O 1.12 -0.92 0.16; In -1.85 0.12 0.18; In 1.52 1.20 0.48; O -1.65 -2.01 0.21; Zn 0.17 -2.49 0.81; O -1.71 -0.22 -2.08; In 1.84 -1.19 -1.79; O 2.00 0.96 -1.81; O 1.03 0.77 2.68; O -2.11 0.78 2.20; Zn -1.63 1.63 -2.34; Zn -1.68 -2.28 -1.76; O 0.18 -2.58 -2.27; O 1.21 3.24 0.52", "imaginary_wavenumber_cm⁻¹": 1181}, "end": {"hydrogen_is": "a hydroxyl", "hydrogen": [{"nearest_O_Å": 0.975, "next_O_Å": 2.11, "between_those_O_Å": 2.74, "nearest_O's_metals": "Zn at 2.07 Å (4 O), In at 2.17 Å (5 O), In at 2.23 Å (5 O)", "Bader_charge_e": 0.55}], "trapped_electrons": {"of_the_highest_filled_level": "In with 4 O has 15% (and gains 0.69 e), Zn with 3 O has 9% (and gains 0.23 e), In with 5 O has 6% (and gains 0.19 e)", "closest_of_those_metals": "In–Zn at 2.64 Å, against 2.83 in the perfect film"}}, "end_over_the_start_eV": {"r²SCAN": 0.73, "HSE06": 0.63, "DD-PBE0": 0.65, "HISS": 0.78, "HSE06, relaxed": 0.61}, "barrier_eV": {"r²SCAN": 1.7, "HSE06": 1.75, "DD-PBE0": 1.77, "HISS": 1.91, "HSE06, relaxed": 1.75}, "barrier's_range_across_methods": {"eV": 0.21, "percent_of_their_mean": 12}, "zero-point_change_eV": -0.01, "rates": {"100 °C": {"prefactor_THz": 36.0, "log10_of_the_rate_per_second": {"r²SCAN": -9.4, "HSE06": -10.1, "DD-PBE0": -10.3, "HISS": -12.3, "HSE06, relaxed": -10.1}, "range_in_decades": 2.8, "H's_rate_over_D's": 2.5}, "250 °C": {"prefactor_THz": 21.0, "log10_of_the_rate_per_second": {"r²SCAN": -3.1, "HSE06": -3.5, "DD-PBE0": -3.7, "HISS": -5.1, "HSE06, relaxed": -3.5}, "range_in_decades": 2.0, "H's_rate_over_D's": 1.8}, "400 °C": {"prefactor_THz": 18.0, "log10_of_the_rate_per_second": {"r²SCAN": 0.5, "HSE06": 0.2, "DD-PBE0": 0.0, "HISS": -1.1, "HSE06, relaxed": 0.1}, "range_in_decades": 1.6, "H's_rate_over_D's": 1.6}}}, {"hop": "H moves among the metals", "saddles_on_the_way": 1, "H_moves_Å": [3.68], "film's_change": {"furthest_move": "Zn by 0.56 Å", "move_over_0.5_Å": "2 Zn", "bonds_broken": "1 Zn–O", "bonds_made": "1 Zn–O"}, "saddle": {"its_unstable_mode_moves_most": "H", "hydrogen": [{"nearest_O_Å": 2.13, "its_metals": "Zn at 1.60 Å (3 O), Zn at 1.62 Å (3 O)", "Bader_charge_e": -0.38}], "atoms_within_3.5_Å_of_the_moving_H_xyz": "H 0.00 0.00 0.00; Zn -1.20 0.78 0.71; Zn 1.38 0.82 -0.21; O 1.16 -0.72 -1.64; O -1.48 -1.15 1.31; O -0.47 2.55 0.44; O 2.49 0.12 1.31; In -0.53 -0.40 -2.81; Zn 0.59 -2.70 -1.09; O -1.32 -2.15 -1.68; In -2.83 -1.31 -0.44; In 2.14 -1.97 1.35; O -3.13 0.68 0.36; O 1.89 2.26 -1.34; Zn -0.19 2.95 -1.48; O -2.50 0.23 -2.39", "imaginary_wavenumber_cm⁻¹": 314}, "end": {"hydrogen_is": "H on metal", "hydrogen": [{"nearest_O_Å": 2.279, "its_metals": "Zn at 1.67 Å (3 O), Zn at 1.79 Å (3 O), In at 2.22 Å (5 O)", "Bader_charge_e": -0.45}]}, "end_over_the_start_eV": {"r²SCAN": 1.61, "HSE06": 1.65, "DD-PBE0": 1.65, "HISS": 1.7, "HSE06, relaxed": 1.65}, "barrier_eV": {"r²SCAN": 1.88, "HSE06": 1.89, "DD-PBE0": 1.89, "HISS": 1.89, "HSE06, relaxed": 1.89}, "barrier's_range_across_methods": {"eV": 0.01, "percent_of_their_mean": 1}, "zero-point_change_eV": 0.06, "rates": {"100 °C": {"prefactor_THz": 4.3, "log10_of_the_rate_per_second": {"r²SCAN": -12.8, "HSE06": -12.9, "DD-PBE0": -13.0, "HISS": -12.9, "HSE06, relaxed": -12.8}, "range_in_decades": 0.2, "H's_rate_over_D's": 0.9}, "250 °C": {"prefactor_THz": 7.5, "log10_of_the_rate_per_second": {"r²SCAN": -5.3, "HSE06": -5.4, "DD-PBE0": -5.4, "HISS": -5.3, "HSE06, relaxed": -5.3}, "range_in_decades": 0.1, "H's_rate_over_D's": 1.0}, "400 °C": {"prefactor_THz": 9.8, "log10_of_the_rate_per_second": {"r²SCAN": -1.1, "HSE06": -1.2, "DD-PBE0": -1.2, "HISS": -1.2, "HSE06, relaxed": -1.1}, "range_in_decades": 0.1, "H's_rate_over_D's": 1.1}}}]}], "note_on_the_runs": "A run of rough relaxations has up to four, with the time of all and the steps of the longest.", "run_times": ["rough r²SCAN relaxations of a search, in our DFT code, 9 runs (156 atoms): 180 to 531 s each on 8 vCPUs (AMD EPYC, Intel Xeon).", "rough r²SCAN bands, with their saddles and descents, in our DFT code, 24 runs (156 atoms): 75 to 1,672 s each on 8 vCPUs (AMD EPYC, Intel Xeon).", "r²SCAN saddle search and single point, in our DFT code, 4 runs (156 atoms): 150 to 212 s each on 8 vCPUs (AMD EPYC).", "single points in HSE06, DD-PBE0, HISS, with the search for lower states, in our DFT code, 6 runs (156 atoms): 34 to 83 s each on one H200.", "HSE06 saddle search and single point, in our DFT code, 3 runs (156 atoms): 23 to 26 s each on one H200.", "r²SCAN relaxation and single point, in our DFT code, 3 runs (156 atoms): 149 to 242 s each on 8 vCPUs (AMD EPYC).", "HSE06 relaxation and single point, in our DFT code, 3 runs (156 atoms): 21 to 22 s each on one H200.", "the whole cell's rough r²SCAN force constants, by finite differences, in our DFT code (156 atoms): 145 s on one H100.", "the whole cell's rough r²SCAN force constants, by finite differences, in our DFT code, 3 runs (156 atoms): 136 to 138 s each on one H200."]}